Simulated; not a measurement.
{"series": "Selective deposition: MoO₂Cl₂ [dichlorodioxomolybdenum] on a layer of each inhibitor on Ru(0001), with a quarter layer of O in hcp hollows (2×2)", "what_changes": "the inhibitor", "about": "These values are gathered from the members' own records, and the series may have further members that aren't given here. A pair of members is compared in the methods that have both. The methods disagree on it if two put it in opposite orders, each by more than any stated margin, and it's otherwise too close to tell if one is within that margin. Signs are counted likewise. A percentage is null where the mean size is within the margin. Agreement between methods doesn't show that they're right.", "quantities": [{"quantity": "the whole precursor's adsorption energy on the full layer, in eV", "methods_and_checks": ["Plane-wave PAW DFT on slabs in the DFT code. Learned potentials proposed the structures, r²SCAN+rVV10 converged them, and any other method is a single point on those. Energies have no zero-point terms. Each member has the fastest of its searched reactions, by transition-state theory at 250 °C and 10 Pa, so the sort can change along the series. A product can fall back until its by-product leaves, or until a further step uses it up, which is assumed to take a second. An H atom that splits off an arriving molecule on a metal is assumed not to return. The layer is one packing in a small periodic cell, on an ideal slab, and a missing molecule repeats in every cell. A real layer has a range of gaps, and boundaries and dirt, and can spread aside to make room. A co-reactant can also change it, as by hydrolysing a silane's remaining ligands. So these numbers don't say whether a real film grows. No barrier in a layer has been checked against a measurement. Forty cases on layers were searched again, from another seed and with twice the effort. In r²SCAN+rVV10, 76 bound states moved by 0.06 eV on average (5% of the binding), and three were lower by 0.2 to 0.9 eV. 126 reactions' tops moved by 0.15 eV (13% of their mean distance from the gas's level): 12 were lower by 0.2 to 1.3 eV, and 14 higher by 0.2 to 1.0. So the fastest rate at 250 °C moved over a hundredfold on 17 of 75 faces. Both searches share their potentials and their rules for sites, and can miss the same path. These are calculated steps on ideal slabs, and no forecast of whether or where a film grows, even where the methods agree. A rule that we built on such steps called 22 of 50 published cases of selective deposition rightly (44%), where always saying “no selectivity” gets 25."], "members": [{"member": "BuSH [butanethiol]", "r²SCAN+rVV10": -0.61, "rev-vdW-DF2": -0.5, "optB88-vdW": -0.66}, {"member": "SiMe₃(NMe₂) [(dimethylamino)trimethylsilane]", "r²SCAN+rVV10": -1.76, "rev-vdW-DF2": -1.27, "optB88-vdW": -1.35}, {"member": "aniline", "r²SCAN+rVV10": -0.73, "rev-vdW-DF2": -0.57, "optB88-vdW": -0.77}], "agreement": {"margin": 0.1, "all methods": {"on_each_member's_sign": {"agree": 3, "disagree": 0}, "on_each_pair's_order": {"agree": 2, "disagree": 0, "too_close_to_tell": 1}}, "rev-vdW-DF2 against r²SCAN+rVV10": {"on_each_member's_sign": {"agree": 3, "disagree": 0}, "on_each_pair's_order": {"agree": 2, "disagree": 0, "too_close_to_tell": 1}, "mean_difference": 0.253, "mean_absolute_difference_as_percent_of_the_mean_size": 24.5, "mean_absolute_difference_in_changes_between_members_as_percent_of_their_mean_size": 33.0}, "optB88-vdW against r²SCAN+rVV10": {"on_each_member's_sign": {"agree": 3, "disagree": 0}, "on_each_pair's_order": {"agree": 3, "disagree": 0}, "mean_difference": 0.107, "mean_absolute_difference_as_percent_of_the_mean_size": 16.1, "mean_absolute_difference_in_changes_between_members_as_percent_of_their_mean_size": 40.0}}}, {"quantity": "the energy of the fastest reaction's top on the full layer, from the reactants, in eV", "methods_and_checks": ["Plane-wave PAW DFT on slabs in the DFT code. Learned potentials proposed the structures, r²SCAN+rVV10 converged them, and any other method is a single point on those. Energies have no zero-point terms. Each member has the fastest of its searched reactions, by transition-state theory at 250 °C and 10 Pa, so the sort can change along the series. A product can fall back until its by-product leaves, or until a further step uses it up, which is assumed to take a second. An H atom that splits off an arriving molecule on a metal is assumed not to return. The layer is one packing in a small periodic cell, on an ideal slab, and a missing molecule repeats in every cell. A real layer has a range of gaps, and boundaries and dirt, and can spread aside to make room. A co-reactant can also change it, as by hydrolysing a silane's remaining ligands. So these numbers don't say whether a real film grows. No barrier in a layer has been checked against a measurement. Forty cases on layers were searched again, from another seed and with twice the effort. In r²SCAN+rVV10, 76 bound states moved by 0.06 eV on average (5% of the binding), and three were lower by 0.2 to 0.9 eV. 126 reactions' tops moved by 0.15 eV (13% of their mean distance from the gas's level): 12 were lower by 0.2 to 1.3 eV, and 14 higher by 0.2 to 1.0. So the fastest rate at 250 °C moved over a hundredfold on 17 of 75 faces. Both searches share their potentials and their rules for sites, and can miss the same path. These are calculated steps on ideal slabs, and no forecast of whether or where a film grows, even where the methods agree. A rule that we built on such steps called 22 of 50 published cases of selective deposition rightly (44%), where always saying “no selectivity” gets 25."], "members": [{"member": "BuSH [butanethiol]", "note": "[C₄H₉S]* + MoO₂Cl₂ → Cl* + [C₄H₉S]MoO₂Cl, where the inhibitor's group is in square brackets. Its top is a constrained structure, and no saddle.", "r²SCAN+rVV10": 1.45, "rev-vdW-DF2": 2.06, "optB88-vdW": 1.89}, {"member": "SiMe₃(NMe₂) [(dimethylamino)trimethylsilane]", "note": "MoO₂Cl₂ → its products* (Mo–Cl parted). It's taken to have no barrier, which DFT didn't test."}, {"member": "aniline", "note": "MoO₂Cl₂ → MoO₂Cl* + Cl*. Its top is a constrained structure, and no saddle. Somewhere on its path inhibitors have moved across the face, with no barrier calculated for that.", "r²SCAN+rVV10": 0.35, "rev-vdW-DF2": 0.77, "optB88-vdW": 0.62}], "agreement": {"margin": 0.1, "all methods": {"on_each_member's_sign": {"agree": 2, "disagree": 0}, "on_each_pair's_order": {"agree": 1, "disagree": 0}}, "rev-vdW-DF2 against r²SCAN+rVV10": {"on_each_member's_sign": {"agree": 2, "disagree": 0}, "on_each_pair's_order": {"agree": 1, "disagree": 0}, "mean_difference": 0.515, "mean_absolute_difference_as_percent_of_the_mean_size": 57.2, "mean_absolute_difference_in_changes_between_members_as_percent_of_their_mean_size": 17.3}, "optB88-vdW against r²SCAN+rVV10": {"on_each_member's_sign": {"agree": 2, "disagree": 0}, "on_each_pair's_order": {"agree": 1, "disagree": 0}, "mean_difference": 0.355, "mean_absolute_difference_as_percent_of_the_mean_size": 39.4, "mean_absolute_difference_in_changes_between_members_as_percent_of_their_mean_size": 15.5}}}, {"quantity": "the whole precursor's adsorption energy on the layer with one molecule missing, in eV", "methods_and_checks": ["Plane-wave PAW DFT on slabs in the DFT code. Learned potentials proposed the structures, r²SCAN+rVV10 converged them, and any other method is a single point on those. Energies have no zero-point terms. Each member has the fastest of its searched reactions, by transition-state theory at 250 °C and 10 Pa, so the sort can change along the series. A product can fall back until its by-product leaves, or until a further step uses it up, which is assumed to take a second. An H atom that splits off an arriving molecule on a metal is assumed not to return. The layer is one packing in a small periodic cell, on an ideal slab, and a missing molecule repeats in every cell. A real layer has a range of gaps, and boundaries and dirt, and can spread aside to make room. A co-reactant can also change it, as by hydrolysing a silane's remaining ligands. So these numbers don't say whether a real film grows. No barrier in a layer has been checked against a measurement. Forty cases on layers were searched again, from another seed and with twice the effort. In r²SCAN+rVV10, 76 bound states moved by 0.06 eV on average (5% of the binding), and three were lower by 0.2 to 0.9 eV. 126 reactions' tops moved by 0.15 eV (13% of their mean distance from the gas's level): 12 were lower by 0.2 to 1.3 eV, and 14 higher by 0.2 to 1.0. So the fastest rate at 250 °C moved over a hundredfold on 17 of 75 faces. Both searches share their potentials and their rules for sites, and can miss the same path. These are calculated steps on ideal slabs, and no forecast of whether or where a film grows, even where the methods agree. A rule that we built on such steps called 22 of 50 published cases of selective deposition rightly (44%), where always saying “no selectivity” gets 25."], "members": [{"member": "BuSH [butanethiol]", "note": "It binds more strongly beyond a barrier to its entry.", "r²SCAN+rVV10": -0.64, "rev-vdW-DF2": -0.49, "optB88-vdW": -0.65}, {"member": "SiMe₃(NMe₂) [(dimethylamino)trimethylsilane]", "r²SCAN+rVV10": -2.56, "rev-vdW-DF2": -2.03, "optB88-vdW": -2.1}, {"member": "aniline", "r²SCAN+rVV10": -2.09, "rev-vdW-DF2": -1.62, "optB88-vdW": -1.74}], "agreement": {"margin": 0.1, "all methods": {"on_each_member's_sign": {"agree": 3, "disagree": 0}, "on_each_pair's_order": {"agree": 3, "disagree": 0}}, "rev-vdW-DF2 against r²SCAN+rVV10": {"on_each_member's_sign": {"agree": 3, "disagree": 0}, "on_each_pair's_order": {"agree": 3, "disagree": 0}, "mean_difference": 0.383, "mean_absolute_difference_as_percent_of_the_mean_size": 21.7, "mean_absolute_difference_in_changes_between_members_as_percent_of_their_mean_size": 19.8}, "optB88-vdW against r²SCAN+rVV10": {"on_each_member's_sign": {"agree": 3, "disagree": 0}, "on_each_pair's_order": {"agree": 3, "disagree": 0}, "mean_difference": 0.267, "mean_absolute_difference_as_percent_of_the_mean_size": 15.5, "mean_absolute_difference_in_changes_between_members_as_percent_of_their_mean_size": 24.5}}}]}